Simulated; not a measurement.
{"formula": "Cs2LiCmCl6", "space_group": "Fm-3m", "property": "orbital make-up of the electronic states", "method": {"name": "r²SCAN+rVV10, with Löwdin's projections of the states", "program": "our DFT code", "known_error": "In our tests on 61 crystals, our DFT code and VASP agreed within 0.05 eV on a centre and 1 point on a share nine times in ten, but another choice of orbitals often changes a share by 10 to 60% of itself, and typically moves a centre by 0.1 eV, or by 0.3 for an early metal's d and 0.7 for a metal's p."}, "notes": ["Our DFT code projects the states on free atoms' orbitals, made orthogonal by Löwdin's method, and our own script averages over energy, so counts and shares are approximate.", "A shell's centre is the mean energy of the middle 80% of its filled states, over all its element's atoms, and its marks are the means around their 10% and 90% points. Its count includes its share of the bonds, so a formally empty shell has one too.", "Energies are from the valence-band top, and states are counted down to −12 eV, or −17 for Cs 5p, Cm 6d and Cl 3p. A shell may have gaps between its marks, so its centre is a mean and needn't be a level. Weight in a distant band can pull a mark far out, and the centre too.", "In reality the 5f states of Cm are much changed by spin–orbit coupling and by correlation, which are left out, so their figures are only a rough guide.", "The shares of the highest filled and the lowest empty state are means over any states that are degenerate with them. Those within 0.3 eV can differ, since a flatter band nearby can outweigh that state.", "The rest of the states lies in shells that aren't named, such as most elements' outer s, or in no orbital, as between the atoms. Most metals' empty p shells aren't projected on, so their neighbours' counts and shares take in part of that weight.", "The empty d shell of Cs isn't projected on, so the other atoms' shares take in part of that weight.", "The d shell of Cm is wide enough to take in part of the neighbours' states, so its weight in the filled states can be too high.", "These states are calculated without spin–orbit coupling, which would split Cs 5p.", "The remaining notes are on the crystal's structure and ground state.", "Nearly all the compounds of Cm from which the hull is built are copies of like elements' compounds, so a missing competing phase is likelier than usual.", "The gap of a halide in r²SCAN+rVV10 is typically 25 to 35% too narrow, by our tests.", "With spin–orbit coupling a gap in r²SCAN+rVV10 is usually too narrow, so it needn't be nearer the real one than the gap without.", "r²SCAN+rVV10 can choose the wrong magnetic order, or give one to a crystal that really has none."], "caution": "The crystal's structure or ground state is in some doubt; see the notes after the results.", "values": {"filled_shells": {"Cs 5p": {"electrons_per_atom": 6.0, "centre_eV": -6.23, "lower_mark_eV": -6.3, "upper_mark_eV": -6.0}, "Cm 6d": {"electrons_per_atom": 1.8, "centre_eV": null, "lower_mark_eV": null, "upper_mark_eV": -1.5}, "Cm 5f": {"electrons_per_atom": 7.1, "centre_eV": -1.14, "lower_mark_eV": -2.0, "upper_mark_eV": -0.3}, "Cl 3p": {"electrons_per_atom": 5.6, "centre_eV": -1.51, "lower_mark_eV": -2.6, "upper_mark_eV": -0.6}}, "shares_within_0.3_eV_of_the_valence_band_top_percent": {"Cl 3p": 58, "Cm 5f": 40, "the rest": 1}, "shares_within_0.3_eV_of_the_conduction_band_bottom_percent": {"Cm 5f": 97, "Cl 3p": 2, "the rest": 2}, "shares_of_the_highest_filled_state_percent": {"Cl 3p": 64, "Cm 5f": 35, "the rest": 1}, "shares_of_the_lowest_empty_state_percent": {"Cm 5f": 98, "the rest": 2}, "other_spins_edge_below_the_valence_band_top_eV": 0.45, "other_spins_edge_above_the_conduction_band_bottom_eV": 1.01, "top_and_bottom_have_opposite_spins": true}, "structure": {"cell": {"a": 10.49}, "sites": [["Cs", "8c", 0.25, 0.25, 0.25], ["Li", "4a", 0, 0, 0], ["Cm", "4b", 0.5, 0.5, 0.5], ["Cl", "24e", 0.244, 0, 0]], "relaxed_in": "r²SCAN+rVV10", "starting_structure": "a guess, made by putting other elements into another crystal's structure, with its cell estimated from like compounds, by learned potentials and a fit to DFT's volumes"}, "ground_state": {"method": "r²SCAN+rVV10", "program": "our DFT code", "energy_above_hull_meV_per_atom": 0, "magnetic_order": "ferromagnetic", "kind_of_order_is_decided_in_this_method": false}, "notes_on_the_results": {"notes": ["Part of Cm 6d lies far down, among the s bands, which pull its lower mark down to −13.8 eV, and can pull its centre too, which comes out at −4.24 eV, so neither is given as a value.", "The highest energy at which Cs 5p holds most of the states is −6.10 eV, and the next band begins 2.50 eV above that.", "The remaining notes are on the crystal's structure and ground state.", "The magnetic order is undecided, since the lowest states are too close to rank with confidence. The spins lie 7.4 Å or more apart and hardly couple, so they would be paramagnetic at all but the lowest temperatures."]}, "run_times": {"this_property": ["Our DFT code, r²SCAN+rVV10 single point with density of states (10 atoms, 4×4×4 k-mesh, 9×9×9 k-mesh for the density of states, spin-polarised): 25 s on 16 vCPUs (AMD EPYC)."]}}